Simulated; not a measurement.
{"series": "Ag clusters on monolayer MoS₂", "what_changes": "the number of atoms", "about": "These values are gathered from the members' own records, and the series may have further members that aren't given here. A pair of members is compared in the methods that have both. The methods disagree on it if two put it in opposite orders, each by more than any stated margin, and it's otherwise too close to tell if one is within that margin. Signs are counted likewise. A percentage is null where the mean size is within the margin. Agreement between methods doesn't show that they're right.", "quantities": [{"quantity": "heaped less flat, for the whole cluster (positive if flat is lower), in eV", "methods_and_checks": ["Slab DFT in our DFT code, on the lowest flat and heaped clusters that a search with learned potentials and DFT found. Each semilocal method relaxed those, and any hybrid's or VASP's values are single points. A positive binding is a gain. One that breaks or much stretches a bond of the slab counts as reacted, and is used only where no other was found, or where most clusters react. A cluster is heaped if an atom sits on top of others, or stands over 1.2 Å above one and clearly further from the slab, so an upright one counts. Any other is called flat, and can be tilted, puckered or even three-dimensional. Either may be a saddle. This method missed our own marks against measurements. In r²SCAN+rVV10, dimers' binding on metals had a median error of 47% (0.09 eV; always guessing the measured median gives 34%), too strong in 6 of 14, with the right sign in 10 of 11 changes over 0.1 eV. Lone atoms' binding, nearly all on metals, had a median error of 26% (0.53 eV; always guessing the measured median gives 15%), too strong in 21 of 26, with the right sign in 48 of 62 changes over 0.1 eV. Whether the flat cluster of six is the lower gave the observed wetting in 50 of 59 pairs, and wrongly said 'wets' in 9 and 'does not wet' in 0, while guessing that metals alone are wetted gets 50. No nitride, silica or passivated face was among these. The search can miss a form's lowest cluster, and the slab, its mesh or a sheet's cell can be too small. A search of twice the effort from another seed, on 25 random pairs whose surface mostly stays intact, ended over 0.1 eV lower for 8 of 129 structures and as much higher for 1 (by at most 1.2 eV, or 11% of that one's binding against free atoms). It found 6 forms that the first hadn't, and missed 3. With a denser mesh (and a metal one layer thicker) or a wider sheet, the binding per atom of 12 clusters of four against free atoms moved by at most 0.09 eV (2%). Heaped less flat moved by at most 0.11 eV (10% of its mean size), but for one case whose new search missed the lowest heap, by 2.0 eV."], "members": [{"member": "2 atoms", "r²SCAN+rVV10": 0.13, "PBEsol": 0.07, "rev-vdW-DF2": 0.02, "HSE06+D3(BJ)": 0.13}, {"member": "3 atoms", "note": "Its own record lists doubts.", "r²SCAN+rVV10": -0.25, "PBEsol": -0.34, "rev-vdW-DF2": -0.28}, {"member": "4 atoms", "note": "Its own record lists doubts.", "r²SCAN+rVV10": -0.15, "PBEsol": -0.19, "rev-vdW-DF2": -0.13, "HSE06+D3(BJ)": -0.08}, {"member": "5 atoms", "note": "Its flat form's atoms differ in height by 1.1 Å, so that form isn't a level layer. Its own record lists doubts.", "r²SCAN+rVV10": -0.03, "PBEsol": -0.04, "rev-vdW-DF2": -0.03}, {"member": "6 atoms", "note": "Its flat form's atoms differ in height by 1.1 Å, so that form isn't a level layer. Its own record lists doubts.", "r²SCAN+rVV10": -0.32, "PBEsol": -0.33, "rev-vdW-DF2": -0.21, "HSE06+D3(BJ)": -0.29}], "agreement": {"margin": 0.05, "all methods": {"on_each_member's_sign": {"agree": 3, "disagree": 0, "too_close_to_tell": 2}, "on_each_pair's_order": {"agree": 8, "disagree": 1, "too_close_to_tell": 1}}, "PBEsol against r²SCAN+rVV10": {"on_each_member's_sign": {"agree": 4, "disagree": 0, "too_close_to_tell": 1}, "on_each_pair's_order": {"agree": 9, "disagree": 0, "too_close_to_tell": 1}, "mean_difference": -0.042, "mean_absolute_difference_as_percent_of_the_mean_size": 23.9, "mean_absolute_difference_in_changes_between_members_as_percent_of_their_mean_size": 18.7}, "rev-vdW-DF2 against r²SCAN+rVV10": {"on_each_member's_sign": {"agree": 3, "disagree": 0, "too_close_to_tell": 2}, "on_each_pair's_order": {"agree": 8, "disagree": 1, "too_close_to_tell": 1}, "mean_difference": -0.002, "mean_absolute_difference_as_percent_of_the_mean_size": 30.7, "mean_absolute_difference_in_changes_between_members_as_percent_of_their_mean_size": 43.8}, "HSE06+D3(BJ) against r²SCAN+rVV10": {"on_each_member's_sign": {"agree": 3, "disagree": 0}, "on_each_pair's_order": {"agree": 3, "disagree": 0}, "mean_difference": 0.0333, "mean_absolute_difference_as_percent_of_the_mean_size": 16.7, "mean_absolute_difference_in_changes_between_members_as_percent_of_their_mean_size": 15.6}}}, {"quantity": "binding of the last atom, against a lone adatom, in eV", "methods_and_checks": ["Slab DFT in our DFT code, on the lowest flat and heaped clusters that a search with learned potentials and DFT found. Each semilocal method relaxed those, and any hybrid's or VASP's values are single points. A positive binding is a gain. One that breaks or much stretches a bond of the slab counts as reacted, and is used only where no other was found, or where most clusters react. A cluster is heaped if an atom sits on top of others, or stands over 1.2 Å above one and clearly further from the slab, so an upright one counts. Any other is called flat, and can be tilted, puckered or even three-dimensional. Either may be a saddle. This method missed our own marks against measurements. In r²SCAN+rVV10, dimers' binding on metals had a median error of 47% (0.09 eV; always guessing the measured median gives 34%), too strong in 6 of 14, with the right sign in 10 of 11 changes over 0.1 eV. Lone atoms' binding, nearly all on metals, had a median error of 26% (0.53 eV; always guessing the measured median gives 15%), too strong in 21 of 26, with the right sign in 48 of 62 changes over 0.1 eV. Whether the flat cluster of six is the lower gave the observed wetting in 50 of 59 pairs, and wrongly said 'wets' in 9 and 'does not wet' in 0, while guessing that metals alone are wetted gets 50. No nitride, silica or passivated face was among these. The search can miss a form's lowest cluster, and the slab, its mesh or a sheet's cell can be too small. A search of twice the effort from another seed, on 25 random pairs whose surface mostly stays intact, ended over 0.1 eV lower for 8 of 129 structures and as much higher for 1 (by at most 1.2 eV, or 11% of that one's binding against free atoms). It found 6 forms that the first hadn't, and missed 3. With a denser mesh (and a metal one layer thicker) or a wider sheet, the binding per atom of 12 clusters of four against free atoms moved by at most 0.09 eV (2%). Heaped less flat moved by at most 0.11 eV (10% of its mean size), but for one case whose new search missed the lowest heap, by 2.0 eV."], "members": [{"member": "2 atoms", "r²SCAN+rVV10": 1.02, "PBEsol": 1.07, "rev-vdW-DF2": 1.04, "HSE06+D3(BJ)": 0.98}, {"member": "3 atoms", "note": "Its own record lists doubts.", "r²SCAN+rVV10": 1.14, "PBEsol": 1.14, "rev-vdW-DF2": 1.02}, {"member": "4 atoms", "note": "Its own record lists doubts.", "r²SCAN+rVV10": 1.28, "PBEsol": 1.29, "rev-vdW-DF2": 1.21}, {"member": "5 atoms", "note": "Its flat form's atoms differ in height by 1.1 Å, so that form isn't a level layer. Its own record lists doubts.", "r²SCAN+rVV10": 1.29, "PBEsol": 1.27, "rev-vdW-DF2": 1.17}, {"member": "6 atoms", "note": "Its flat form's atoms differ in height by 1.1 Å, so that form isn't a level layer. Its own record lists doubts.", "r²SCAN+rVV10": 1.95, "PBEsol": 1.96, "rev-vdW-DF2": 1.79}], "agreement": {"margin": 0.05, "all methods": {"on_each_member's_sign": {"agree": 5, "disagree": 0}, "on_each_pair's_order": {"agree": 8, "disagree": 0, "too_close_to_tell": 2}}, "PBEsol against r²SCAN+rVV10": {"on_each_member's_sign": {"agree": 5, "disagree": 0}, "on_each_pair's_order": {"agree": 9, "disagree": 0, "too_close_to_tell": 1}, "mean_difference": 0.01, "mean_absolute_difference_as_percent_of_the_mean_size": 1.3, "mean_absolute_difference_in_changes_between_members_as_percent_of_their_mean_size": 7.5}, "rev-vdW-DF2 against r²SCAN+rVV10": {"on_each_member's_sign": {"agree": 5, "disagree": 0}, "on_each_pair's_order": {"agree": 8, "disagree": 0, "too_close_to_tell": 2}, "mean_difference": -0.09, "mean_absolute_difference_as_percent_of_the_mean_size": 7.3, "mean_absolute_difference_in_changes_between_members_as_percent_of_their_mean_size": 20.4}}}, {"quantity": "energy per atom over the bulk metal, in eV", "methods_and_checks": ["Slab DFT in our DFT code, on the lowest flat and heaped clusters that a search with learned potentials and DFT found. Each semilocal method relaxed those, and any hybrid's or VASP's values are single points. A positive binding is a gain. One that breaks or much stretches a bond of the slab counts as reacted, and is used only where no other was found, or where most clusters react. A cluster is heaped if an atom sits on top of others, or stands over 1.2 Å above one and clearly further from the slab, so an upright one counts. Any other is called flat, and can be tilted, puckered or even three-dimensional. Either may be a saddle. This method missed our own marks against measurements. In r²SCAN+rVV10, dimers' binding on metals had a median error of 47% (0.09 eV; always guessing the measured median gives 34%), too strong in 6 of 14, with the right sign in 10 of 11 changes over 0.1 eV. Lone atoms' binding, nearly all on metals, had a median error of 26% (0.53 eV; always guessing the measured median gives 15%), too strong in 21 of 26, with the right sign in 48 of 62 changes over 0.1 eV. Whether the flat cluster of six is the lower gave the observed wetting in 50 of 59 pairs, and wrongly said 'wets' in 9 and 'does not wet' in 0, while guessing that metals alone are wetted gets 50. No nitride, silica or passivated face was among these. The search can miss a form's lowest cluster, and the slab, its mesh or a sheet's cell can be too small. A search of twice the effort from another seed, on 25 random pairs whose surface mostly stays intact, ended over 0.1 eV lower for 8 of 129 structures and as much higher for 1 (by at most 1.2 eV, or 11% of that one's binding against free atoms). It found 6 forms that the first hadn't, and missed 3. With a denser mesh (and a metal one layer thicker) or a wider sheet, the binding per atom of 12 clusters of four against free atoms moved by at most 0.09 eV (2%). Heaped less flat moved by at most 0.11 eV (10% of its mean size), but for one case whose new search missed the lowest heap, by 2.0 eV."], "members": [{"member": "2 atoms", "r²SCAN+rVV10": 1.79, "PBEsol": 1.73, "rev-vdW-DF2": 1.53}, {"member": "3 atoms", "note": "Its own record lists doubts.", "r²SCAN+rVV10": 1.59, "PBEsol": 1.53, "rev-vdW-DF2": 1.37}, {"member": "4 atoms", "note": "Its own record lists doubts.", "r²SCAN+rVV10": 1.45, "PBEsol": 1.39, "rev-vdW-DF2": 1.24}, {"member": "5 atoms", "note": "Its flat form's atoms differ in height by 1.1 Å, so that form isn't a level layer. Its own record lists doubts.", "r²SCAN+rVV10": 1.36, "PBEsol": 1.31, "rev-vdW-DF2": 1.17}, {"member": "6 atoms", "note": "Its flat form's atoms differ in height by 1.1 Å, so that form isn't a level layer. Its own record lists doubts.", "r²SCAN+rVV10": 1.19, "PBEsol": 1.14, "rev-vdW-DF2": 1.02}], "agreement": {"margin": 0.04, "all methods": {"on_each_member's_sign": {"agree": 5, "disagree": 0}, "on_each_pair's_order": {"agree": 10, "disagree": 0}}, "PBEsol against r²SCAN+rVV10": {"on_each_member's_sign": {"agree": 5, "disagree": 0}, "on_each_pair's_order": {"agree": 10, "disagree": 0}, "mean_difference": -0.056, "mean_absolute_difference_as_percent_of_the_mean_size": 3.8, "mean_absolute_difference_in_changes_between_members_as_percent_of_their_mean_size": 2.1}, "rev-vdW-DF2 against r²SCAN+rVV10": {"on_each_member's_sign": {"agree": 5, "disagree": 0}, "on_each_pair's_order": {"agree": 10, "disagree": 0}, "mean_difference": -0.21, "mean_absolute_difference_as_percent_of_the_mean_size": 14.2, "mean_absolute_difference_in_changes_between_members_as_percent_of_their_mean_size": 14.7}}}]}